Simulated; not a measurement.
{"formula": "CmNbO4", "space_group": "P2/c", "property": "orbital make-up of the electronic states", "method": {"name": "r²SCAN, with Löwdin's projections of the states", "program": "our DFT code", "known_error": "In our tests on 61 crystals, our DFT code and VASP agreed within 0.05 eV on a centre and 1 point on a share nine times in ten, but another choice of orbitals often changes a share by 10 to 60% of itself, and typically moves a centre by 0.1 eV, or by 0.3 for an early metal's d and 0.7 for a metal's p."}, "notes": ["Our DFT code projects the states on free atoms' orbitals, made orthogonal by Löwdin's method, and our own script averages over energy, so counts and shares are approximate.", "A shell's centre is the mean energy of the middle 80% of its filled states, over all its element's atoms, and its marks are the means around their 10% and 90% points. Its count includes its share of the bonds, so a formally empty shell has one too.", "What a shell has below the lowest energy that is counted, as in the 2s bands of N, O and F, is left out, so its count can be short.", "Energies are from the valence-band top, and states are counted down to −12 eV. A shell may have gaps between its marks, so its centre is a mean and needn't be a level. Weight in a distant band can pull a mark far out, and the centre too.", "In reality the 5f states of Cm are much changed by spin–orbit coupling and by correlation, which are left out, so their figures are only a rough guide.", "The shares of the highest filled and the lowest empty state are means over any states that are degenerate with them. Those within 0.3 eV can differ, since a flatter band nearby can outweigh that state.", "The rest of the states lies in shells that aren't named, such as most elements' outer s, or in no orbital, as between the atoms. Most metals' empty p shells aren't projected on, so their neighbours' counts and shares take in part of that weight.", "The d shell of Cm is wide enough to take in part of the neighbours' states, so its weight in the filled states can be too high.", "The remaining notes are on the crystal's structure and ground state.", "Nearly all the compounds of Cm from which the hull is built are copies of like elements' compounds, so a missing competing phase is likelier than usual.", "In a wide-gap oxide of Ti, V, Nb, Ta, Mo or W, the gap in r²SCAN is typically 0 to 15% below the measured edge of absorption, by our tests.", "With spin–orbit coupling a gap in r²SCAN is usually too narrow, so it needn't be nearer the real one than the gap without.", "r²SCAN can choose the wrong magnetic order, or give one to a crystal that really has none."], "structure": {"cell": {"a": 5.211, "b": 5.574, "c": 5.419, "beta": 95.84}, "sites": [["Cm", "2e", 0, 0.2398, 0.25], ["Nb", "2f", 0.5, 0.6963, 0.25], ["O", "4g", 0.258, 0.0886, 0.6045], ["O", "4g", 0.2701, 0.4391, 0.9819]], "relaxed_in": "r²SCAN", "starting_structure": "a guess, made by putting other elements into another crystal's structure, with its cell estimated from like compounds, by learned potentials and a fit to DFT's volumes"}, "values": {"filled_shells": {"Cm 6d": {"electrons_per_atom": 1.1, "centre_eV": -3.6, "lower_mark_eV": -5.1, "upper_mark_eV": -1.6}, "Cm 5f": {"electrons_per_atom": 7.1, "centre_eV": -0.69, "lower_mark_eV": -2.2, "upper_mark_eV": -0.3}, "Nb 4d": {"electrons_per_atom": 2.5, "centre_eV": -4.21, "lower_mark_eV": -5.2, "upper_mark_eV": -2.3}, "O 2p": {"electrons_per_atom": 4.8, "centre_eV": -2.94, "lower_mark_eV": -4.9, "upper_mark_eV": -1.2}}, "shares_within_0.3_eV_of_the_valence_band_top_percent": {"Cm 5f": 71, "O 2p": 23, "Nb 4d": 2, "Cm 6d": 1, "the rest": 2}, "shares_within_0.3_eV_of_the_conduction_band_bottom_percent": {"Nb 4d": 69, "O 2p": 14, "Cm 5f": 7, "Cm 6d": 6, "the rest": 4}, "shares_of_the_highest_filled_state_percent": {"Cm 5f": 65, "O 2p": 31, "Cm 6d": 2, "the rest": 1}, "shares_of_the_lowest_empty_state_percent": {"Nb 4d": 70, "Cm 6d": 12, "O 2p": 11, "Cm 5f": 4, "the rest": 3}}, "ground_state": {"method": "r²SCAN", "program": "our DFT code", "energy_above_hull_meV_per_atom": 0, "magnetic_order": "antiferromagnetic"}, "run_times": {"this_property": ["Our DFT code, r²SCAN single point with density of states (24 atoms, 75 k-points, 660-point k-mesh for the density of states, spin-polarised): 1.8 min on 16 vCPUs (Intel Xeon)."]}}